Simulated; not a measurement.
{"formula": "Zr10Ge7", "space_group": "P-31m", "property": "Bader charges", "method": {"name": "r²SCAN, with Bader's analysis of the density", "program": "our DFT code", "known_error": "In our tests on over 100 crystals, our DFT code's and VASP's mean charges of an element differed by 0.01 e in the median, and by about 0.3 e at most, in perchlorates, where our DFT code's match a calculation with all the electrons."}, "notes": ["Sites are numbered by element in the order of the structure's list, and are given only where an element's atoms differ by 0.05 e or more.", "A Bader charge is not an oxidation state: in a salt it's usually smaller, and in an alloy it also counts how the atoms share the space.", "Our own script averages the atoms' charges, and gives any maximum of the density on a bond between two like atoms of a non-metal or metalloid to those atoms.", "Electrons between the atoms, as in an electride, count as an atom's unless the density has a maximum there."], "structure": {"cell": {"a": 8.195, "c": 5.718}, "sites": [["Zr", "2c", "1/3", "2/3", 0], ["Zr", "2d", "1/3", "2/3", 0.5], ["Zr", "6k", 0.2638, 0, 0.2598], ["Ge", "1a", 0, 0, 0], ["Ge", "6k", 0.3886, 0, 0.7521]], "relaxed_in": "r²SCAN", "starting_structure": "a guess, made by putting other elements into another crystal's structure, and relaxing or resizing it with learned potentials"}, "values": {"mean_charges_e": {"Zr": 1.22, "Ge": -1.75}, "charges_of_unlike_sites_e": {"Zr1": 1.06, "Zr2": 1.08, "Zr3": 1.33, "Ge1": -1.66, "Ge2": -1.76}, "mean_basin_volumes_Å3": {"Zr": 16.1, "Ge": 24.5}}, "ground_state": {"method": "r²SCAN", "program": "our DFT code", "energy_above_hull_meV_per_atom": 19, "magnetic_order": "none"}, "run_times": {"this_property": ["Our DFT code, r²SCAN single point with Bader charges (17 atoms, 324 k-points): 15 s on 16 vCPUs (AMD EPYC)."]}}